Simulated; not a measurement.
{"formula": "Ra2ScO3Cl", "space_group": "P4/nmm", "property": "Bader charges", "method": {"name": "r²SCAN, with Bader's analysis of the density", "program": "our DFT code", "known_error": "In our tests on over 100 crystals, our DFT code's and VASP's mean charges of an element differed by 0.01 e in the median, and by about 0.3 e at most, in perchlorates, where our DFT code's match a calculation with all the electrons."}, "notes": ["A Bader charge is not an oxidation state: in a salt it's usually smaller, and in an alloy it also counts how the atoms share the space.", "Our own script averages the atoms' charges, and gives any maximum of the density on a bond between two like atoms of a non-metal or metalloid to those atoms.", "The values leave out spin–orbit coupling.", "The remaining notes are on the crystal's structure and ground state.", "Nearly all the compounds of Ra from which the hull is built are copies of like elements' compounds, so a missing competing phase is likelier than usual.", "The gap in r²SCAN is typically 20 to 30% too narrow, by our tests."], "structure": {"origin_choice": 2, "cell": {"a": 4.265, "c": 15.391}, "sites": [["Ra", "2c", 0.25, 0.25, 0.0963], ["Ra", "2c", 0.25, 0.25, 0.3494], ["Sc", "2c", 0.25, 0.25, 0.7883], ["O", "2c", 0.25, 0.25, 0.9154], ["O", "4f", 0.75, 0.25, 0.2317], ["Cl", "2c", 0.25, 0.25, 0.5764]], "relaxed_in": "r²SCAN", "starting_structure": "a guess, made by putting other elements into another crystal's structure, with its cell estimated from like compounds, by learned potentials and a fit to DFT's volumes"}, "values": {"mean_charges_e": {"Ra": 1.58, "Sc": 2.01, "O": -1.45, "Cl": -0.83}, "mean_basin_volumes_Å3": {"Ra": 27.2, "Sc": 9.1, "O": 15.4, "Cl": 30.2}}, "ground_state": {"method": "r²SCAN", "program": "our DFT code", "energy_above_hull_meV_per_atom": 0, "magnetic_order": "none"}, "run_times": {"this_property": ["Our DFT code, r²SCAN single point with Bader charges (14 atoms, 144 k-points): 38 s on 4 vCPUs (Intel Xeon)."]}}